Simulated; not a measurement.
{"formula": "Sc5GeO5", "space_group": "C2/m", "property": "plasma frequency and Fermi velocity", "method": {"name": "r²SCAN", "program": "The DFT code and BoltzTraP2 26.3.1", "known_error": "In our tests on 28 metals, its plasma frequencies missed the measured ones by 13% in the median and were mostly too high, most of all in the magnets Fe and FeSn, at 1.7 and 2.6 times the measured."}, "notes": ["BoltzTraP2 interpolated the bands from 368 irreducible k-points. The sums over the Fermi surface are at 300 K, without spin–orbit coupling. The plasma frequency is Drude's, unscreened. All electrons are taken to have one mean free path λ, which isn't calculated. Correlations that make electrons heavier are left out."], "caution": "The crystal's structure or ground state is in some doubt; see the notes after the results.", "structure": {"cell": {"a": 11.037, "b": 4.78, "c": 6.783, "beta": 117.21}, "sites": [["Sc", "2a", 0, 0, 0], ["Sc", "4i", 0.2736, 0, 0.6627], ["Sc", "4i", 0.3517, 0, 0.2007], ["Ge", "2b", 0, 0.5, 0], ["O", "2d", 0, 0.5, 0.5], ["O", "4i", 0.1698, 0, 0.8443], ["O", "4i", 0.2028, 0, 0.3207]], "relaxed_in": "r²SCAN", "starting_structure": "a guess, made by putting other elements into a known structure and scaling its cell"}, "values": {"plasma_frequency_eV": 2.53, "rms_fermi_velocity_1e5_m_per_s": 4.17, "resistivity_times_mean_free_path_1e-16_ohm_m2": 33.6, "lowest_plasma_frequency_eV": 1.55, "highest_plasma_frequency_eV": 3.68, "resistivity_times_mean_free_path_along_best_axis_1e-16_ohm_m2": 16.9, "resistivity_times_mean_free_path_along_worst_axis_1e-16_ohm_m2": 75.8}, "ground_state": {"method": "r²SCAN", "program": "dft", "energy_above_hull_meV_per_atom": 437, "magnetic_order": "none"}, "notes_on_the_results": {"notes": ["The plasma frequency is 3.68 eV along b, 1.80 at 2° from the normal to the ab plane and 1.55 at 2° from a, with a root mean square of 2.53.", "The resistivity times λ is 16.9 × 10⁻¹⁶ Ω m² along b, 59.4 normal to the ab plane and 75.8 along a, with a harmonic mean of 33.6.", "The remaining notes are on the crystal's structure and ground state.", "The crystal's relaxation moved far from the starting structure."]}, "run_times": {"this_property": ["r²SCAN single point with band energies, 3 runs (11 atoms, 288 k-points): from 9 s (bands at 139 k-points) to 14 s (bands at 368 k-points) on 16 vCPUs (AMD EPYC), summing to 32 s.", "BoltzTraP2, band interpolation and Boltzmann transport, 2 runs (11 atoms, 3 bands): 2 s (139 irreducible k-points) and 2 s (368 irreducible k-points) on 4 vCPUs (AMD EPYC).", "Together these used 8.8 vCPU-minutes."]}}